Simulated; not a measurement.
{"series": "Thermal ALD from Ni(dmap)2 and SiH2I2", "what_changes": "the film or its face", "about": "These values are gathered from the members' own records, and the series may have further members that aren't given here. A pair of members is compared in the methods that have both. The methods disagree on it if two put it in opposite orders, each by more than any stated margin, and it's otherwise too close to tell if one is within that margin. Signs are counted likewise. A percentage is null where the mean size is within the margin. Agreement between methods doesn't show that they're right.", "quantities": [{"quantity": "the lowest temperature at which the precursor by itself goes on depositing its metal, or a carbide, nitride, oxide or phosphide of it, in K", "methods_and_checks": ["Our own mean-field simulations of thermal ALD on one face of the film, every 25 °C from 50 to 650 °C, with rate constants from plane-wave DFT: rev-vdW-DF2's structures and vibrations, and each functional's single points. Doses are 10 Pa of the precursor for 2 s and 100 Pa of each co-reactant for 10 s. optB88-vdW is close kin to rev-vdW-DF2, and RPBE has no dispersion, which can give a molecule a false barrier to landing. The model has only the film's own surface and buries free carbon only where a quantity says so, so it can miss the decomposition that ends a real window. It assumes that by-products never return, so that an uphill cycle can run, that a dose of Si or B limits itself, and that just one layer of a compound film can react in a cycle, and mixes freely. It also assumes that H and a co-reactant's own species don't crowd the precursor's, though in DFT's layers they do. Many windows rest on that, so a note gives rev-vdW-DF2's value with shared crowding where it differs. Each cycle has its own list of steps, whose choice can change a carbon-bearing precursor's growth hundreds of times, and decide whether there is any. A full layer can jam, since a step's products need their whole size in it, which can give a false lack of growth. Growth can be very sensitive to those sizes: making one residue 7% smaller cut one cycle's a hundredfold, and giving fragments that differ only in H their own sizes, in place of one, moved some onsets by over 200 K, in several functionals alike. Growth counts as the film's where it's near its composition, the precursor doesn't go on depositing with its residues, and no one foreign solid stays favoured, with over one atom a nm² of its foreign elements on the face, through all the doses (in unlimited growth, the precursor's) of the last cycle, or of most of the last ones where they swing. One usually is after some dose, so a real film may be impure. Growth doesn't count as self-limited where a longer dose of the precursor, or of a co-reactant with Al or Zn, was found to raise the deposit steeply, to several layers. All four functionals put every checked deposition from a halide, a carbonyl or RuO4 too far uphill, by about half of its enthalpy's mean size, so a lack of growth, or etching, may be false even where they agree. This model missed our pass mark against published processes (70% of each outcome right, and temperatures within 50 K, better than guessing their median and 75% in order). So did an earlier version, whose cases guided its changes. It ran at its own doses, on flat faces, and is fitted to no case, but wasn't built blind to any. Growth counted, self-limited or not, at any temperature that the paper tried, unless one foreign solid stayed favoured. The figures are rev-vdW-DF2's. Its new cases are too few for a pass. Of 6 processes that grew the metal, it grew it in 3, but all of those are just old cases with one more dose. In 6 that grew an oxide or a nitride, it grew no metal, but nothing else either. For 7 precursors, its temperatures of decomposition were a mean 219 K from the published ones (42% of the absolute temperature; +162 K with its sign), or 120 K (23%; +40 K) if their carbon can become graphite, against 85 K for guessing their median. Many of the published ones are only upper bounds, and one is disputed. On the old cases, which are no test of the changes, it grew the metal in 19 of the 24 that did (RPBE in 4, and rev-vdW-DF2 in 2 if every adsorbate crowds every other), and wrongly in 3 of the 11 that didn't. It was off by 78 K (16%; +58 K) in 18 lowest reported temperatures of growth, against 47 K for guessing, and by 267 K (50%; +255 K) in 8 of decomposition, or 126 K (24%; +37 K) with graphite, against 86 K. Temperatures outside 50 to 650 °C count as those ends, and without graphite 9 of the 15 precursors didn't decompose below 650 °C. Most of the processes that grew the metal burn the ligands of Ru, Rh or Ir, and none confirms the model's growth from a chloride, or of a silicide or an aluminide. The model also missed our pass mark on published processes for Co, Cu, Ni, Pt, W and four nitrides, with no silicide or aluminide among them. They were listed beforehand, but the model was then changed after runs on closely related cycles, and a few weren't calculated. In rev-vdW-DF2 it grew the metal in 13 of 15 that did (7 if every adsorbate crowds every other, and 4 in RPBE), though two of those were only a Cu precursor's own decomposition. The count stayed at 13 until more of nitrogen's steps were added, which made it 14, but that came after these results had been seen, so the gain is no test. It grew the metal in just 2 of 12 more that had been set aside as poorer tests. It grew a conducting nitride in 2 of 10 that did, and only from 450 °C. Of 28 that gave an oxide, another nitride or nothing, it wrongly grew the conductor in 11 (4 with that crowding), and nothing in 14. With O₂ or O₃ as the only co-reactant, all 12 processes of Co, Cu, Ni and W really gave oxides, but it gave the metal in 7. It was off by a mean 122 K (23% of the absolute temperature; +89 K with its sign) in 11 lowest reported temperatures of growth, most of all on the nitrides, against 79 K for guessing their median. In 11 temperatures of decomposition, many only bounds and none on Cu or Ni, it was off by 264 K (51%; +264 K), or 135 K (26%; +84 K) with graphite, against 66 K. Those figures count as 650 °C the 2 that didn't grow below that, and the 7 that didn't decompose (1 with graphite)."], "members": [{"member": "NiSi(010)", "note": "Any metal from the precursor by itself grows at this compound face's rates, though it would soon cover the face, so such growth may be false. As the precursor lands, a ligand already lets go of much of its hold on the metal, so its binding includes that, and its first barriers aren't those of the whole molecule. Whether a search finds such a form is partly chance, and can make similar precursors' binding differ by over 2 eV. The precursor's carbon has no sink in the model's main runs, so any that stays shuts the face, and limits the growth by assumption. A lack of deposition by the precursor alone, or a window's upper end, is therefore no sign that it's stable. In the other limit, if its carbon can also become graphite with no barrier, which may be too easy, the precursor alone first goes on depositing at 200 °C in rev-vdW-DF2. Only bare C atoms and chains become graphite, so any other fragments can jam the face, and delay that by over 100 K. Near or below the simulated amounts of Ni* and O*, DFT's layers rebuild the face or react, so their saturation is unsure, and a real face may go on reacting.", "rev-vdW-DF2": 473.0, "r²SCAN+rVV10": 498.0, "optB88-vdW": 473.0, "RPBE": 498.0}, {"member": "NiSi(111)", "note": "No temperature can be given in rev-vdW-DF2, r²SCAN+rVV10, optB88-vdW and RPBE. As the precursor lands, a ligand already lets go of much of its hold on the metal, so its binding includes that, and its first barriers aren't those of the whole molecule. Whether a search finds such a form is partly chance, and can make similar precursors' binding differ by over 2 eV. The precursor's carbon has no sink in the model's main runs, so any that stays shuts the face, and limits the growth by assumption. A lack of deposition by the precursor alone, or a window's upper end, is therefore no sign that it's stable. In the other limit, if its carbon can also become graphite with no barrier, which may be too easy, the precursor alone still stops up to 650 °C in rev-vdW-DF2. Other residues, or fragments that don't reach bare C, can still shut the face, so that is no sign of stability either. Near or below the simulated amounts of O*, DFT's layers rebuild the face or react, so their saturation is unsure, and a real face may go on reacting."}, {"member": "NiSi₂(111)", "note": "No temperature can be given in RPBE. With shared crowding, none. Any metal from the precursor by itself grows at this compound face's rates, though it would soon cover the face, so such growth may be false. The precursor's carbon has no sink in the model's main runs, so any that stays shuts the face, and limits the growth by assumption. A lack of deposition by the precursor alone, or a window's upper end, is therefore no sign that it's stable. In the other limit, if its carbon can also become graphite with no barrier, which may be too easy, the precursor alone still stops up to 650 °C in rev-vdW-DF2. Other residues, or fragments that don't reach bare C, can still shut the face, so that is no sign of stability either. Near or below the simulated amounts of O*, DFT's layers rebuild the face or react, so their saturation is unsure, and a real face may go on reacting.", "rev-vdW-DF2": 823.0, "r²SCAN+rVV10": 898.0, "optB88-vdW": 848.0}, {"member": "δ-Ni₂Si(100)", "note": "No temperature can be given in RPBE. With shared crowding, 323 K. Any metal from the precursor by itself grows at this compound face's rates, though it would soon cover the face, so such growth may be false. The precursor's carbon has no sink in the model's main runs, so any that stays shuts the face, and limits the growth by assumption. A lack of deposition by the precursor alone, or a window's upper end, is therefore no sign that it's stable. In the other limit, if its carbon can also become graphite with no barrier, which may be too easy, the precursor alone first goes on depositing at 425 °C in rev-vdW-DF2. Only bare C atoms and chains become graphite, so any other fragments can jam the face, and delay that by over 100 K.", "rev-vdW-DF2": 698.0, "r²SCAN+rVV10": 748.0, "optB88-vdW": 723.0}], "agreement": {"margin": 25.0, "all methods but RPBE": {"on_each_member's_sign": {"agree": 3, "disagree": 0}, "on_each_pair's_order": {"agree": 3, "disagree": 0}}, "all methods": {"on_each_member's_sign": {"agree": 3, "disagree": 0}, "on_each_pair's_order": {"agree": 3, "disagree": 0}}, "r²SCAN+rVV10 against rev-vdW-DF2": {"on_each_member's_sign": {"agree": 3, "disagree": 0}, "on_each_pair's_order": {"agree": 3, "disagree": 0}, "mean_difference": 50.0, "mean_absolute_difference_as_percent_of_the_mean_size": 7.5, "mean_absolute_difference_in_changes_between_members_as_percent_of_their_mean_size": 14.3}, "optB88-vdW against rev-vdW-DF2": {"on_each_member's_sign": {"agree": 3, "disagree": 0}, "on_each_pair's_order": {"agree": 3, "disagree": 0}, "mean_difference": 16.7, "mean_absolute_difference_as_percent_of_the_mean_size": 2.5, "mean_absolute_difference_in_changes_between_members_as_percent_of_their_mean_size": 7.1}}}, {"quantity": "the lowest temperature at which one dose of the precursor by itself leaves a C atom a nm² in broken ligands, in K", "methods_and_checks": ["Our own mean-field simulations of thermal ALD on one face of the film, every 25 °C from 50 to 650 °C, with rate constants from plane-wave DFT: rev-vdW-DF2's structures and vibrations, and each functional's single points. Doses are 10 Pa of the precursor for 2 s and 100 Pa of each co-reactant for 10 s. optB88-vdW is close kin to rev-vdW-DF2, and RPBE has no dispersion, which can give a molecule a false barrier to landing. The model has only the film's own surface and buries free carbon only where a quantity says so, so it can miss the decomposition that ends a real window. It assumes that by-products never return, so that an uphill cycle can run, that a dose of Si or B limits itself, and that just one layer of a compound film can react in a cycle, and mixes freely. It also assumes that H and a co-reactant's own species don't crowd the precursor's, though in DFT's layers they do. Many windows rest on that, so a note gives rev-vdW-DF2's value with shared crowding where it differs. Each cycle has its own list of steps, whose choice can change a carbon-bearing precursor's growth hundreds of times, and decide whether there is any. A full layer can jam, since a step's products need their whole size in it, which can give a false lack of growth. Growth can be very sensitive to those sizes: making one residue 7% smaller cut one cycle's a hundredfold, and giving fragments that differ only in H their own sizes, in place of one, moved some onsets by over 200 K, in several functionals alike. Growth counts as the film's where it's near its composition, the precursor doesn't go on depositing with its residues, and no one foreign solid stays favoured, with over one atom a nm² of its foreign elements on the face, through all the doses (in unlimited growth, the precursor's) of the last cycle, or of most of the last ones where they swing. One usually is after some dose, so a real film may be impure. Growth doesn't count as self-limited where a longer dose of the precursor, or of a co-reactant with Al or Zn, was found to raise the deposit steeply, to several layers. All four functionals put every checked deposition from a halide, a carbonyl or RuO4 too far uphill, by about half of its enthalpy's mean size, so a lack of growth, or etching, may be false even where they agree. This model missed our pass mark against published processes (70% of each outcome right, and temperatures within 50 K, better than guessing their median and 75% in order). So did an earlier version, whose cases guided its changes. It ran at its own doses, on flat faces, and is fitted to no case, but wasn't built blind to any. Growth counted, self-limited or not, at any temperature that the paper tried, unless one foreign solid stayed favoured. The figures are rev-vdW-DF2's. Its new cases are too few for a pass. Of 6 processes that grew the metal, it grew it in 3, but all of those are just old cases with one more dose. In 6 that grew an oxide or a nitride, it grew no metal, but nothing else either. For 7 precursors, its temperatures of decomposition were a mean 219 K from the published ones (42% of the absolute temperature; +162 K with its sign), or 120 K (23%; +40 K) if their carbon can become graphite, against 85 K for guessing their median. Many of the published ones are only upper bounds, and one is disputed. On the old cases, which are no test of the changes, it grew the metal in 19 of the 24 that did (RPBE in 4, and rev-vdW-DF2 in 2 if every adsorbate crowds every other), and wrongly in 3 of the 11 that didn't. It was off by 78 K (16%; +58 K) in 18 lowest reported temperatures of growth, against 47 K for guessing, and by 267 K (50%; +255 K) in 8 of decomposition, or 126 K (24%; +37 K) with graphite, against 86 K. Temperatures outside 50 to 650 °C count as those ends, and without graphite 9 of the 15 precursors didn't decompose below 650 °C. Most of the processes that grew the metal burn the ligands of Ru, Rh or Ir, and none confirms the model's growth from a chloride, or of a silicide or an aluminide. The model also missed our pass mark on published processes for Co, Cu, Ni, Pt, W and four nitrides, with no silicide or aluminide among them. They were listed beforehand, but the model was then changed after runs on closely related cycles, and a few weren't calculated. In rev-vdW-DF2 it grew the metal in 13 of 15 that did (7 if every adsorbate crowds every other, and 4 in RPBE), though two of those were only a Cu precursor's own decomposition. The count stayed at 13 until more of nitrogen's steps were added, which made it 14, but that came after these results had been seen, so the gain is no test. It grew the metal in just 2 of 12 more that had been set aside as poorer tests. It grew a conducting nitride in 2 of 10 that did, and only from 450 °C. Of 28 that gave an oxide, another nitride or nothing, it wrongly grew the conductor in 11 (4 with that crowding), and nothing in 14. With O₂ or O₃ as the only co-reactant, all 12 processes of Co, Cu, Ni and W really gave oxides, but it gave the metal in 7. It was off by a mean 122 K (23% of the absolute temperature; +89 K with its sign) in 11 lowest reported temperatures of growth, most of all on the nitrides, against 79 K for guessing their median. In 11 temperatures of decomposition, many only bounds and none on Cu or Ni, it was off by 264 K (51%; +264 K), or 135 K (26%; +84 K) with graphite, against 66 K. Those figures count as 650 °C the 2 that didn't grow below that, and the 7 that didn't decompose (1 with graphite)."], "members": [{"member": "NiSi(010)", "note": "Perhaps lower in rev-vdW-DF2, r²SCAN+rVV10, optB88-vdW and RPBE. With shared crowding, 398 K. Any metal from the precursor by itself grows at this compound face's rates, though it would soon cover the face, so such growth may be false. As the precursor lands, a ligand already lets go of much of its hold on the metal, so its binding includes that, and its first barriers aren't those of the whole molecule. Whether a search finds such a form is partly chance, and can make similar precursors' binding differ by over 2 eV. The precursor's carbon has no sink in the model's main runs, so any that stays shuts the face, and limits the growth by assumption. A lack of deposition by the precursor alone, or a window's upper end, is therefore no sign that it's stable. In the other limit, if its carbon can also become graphite with no barrier, which may be too easy, the precursor alone first goes on depositing at 200 °C in rev-vdW-DF2. Only bare C atoms and chains become graphite, so any other fragments can jam the face, and delay that by over 100 K. Near or below the simulated amounts of Ni* and O*, DFT's layers rebuild the face or react, so their saturation is unsure, and a real face may go on reacting.", "rev-vdW-DF2": 323.0, "r²SCAN+rVV10": 323.0, "optB88-vdW": 323.0, "RPBE": 323.0}, {"member": "NiSi(111)", "note": "Perhaps lower in rev-vdW-DF2, r²SCAN+rVV10 and optB88-vdW. With shared crowding, 448 K. As the precursor lands, a ligand already lets go of much of its hold on the metal, so its binding includes that, and its first barriers aren't those of the whole molecule. Whether a search finds such a form is partly chance, and can make similar precursors' binding differ by over 2 eV. The precursor's carbon has no sink in the model's main runs, so any that stays shuts the face, and limits the growth by assumption. A lack of deposition by the precursor alone, or a window's upper end, is therefore no sign that it's stable. In the other limit, if its carbon can also become graphite with no barrier, which may be too easy, the precursor alone still stops up to 650 °C in rev-vdW-DF2. Other residues, or fragments that don't reach bare C, can still shut the face, so that is no sign of stability either. Near or below the simulated amounts of O*, DFT's layers rebuild the face or react, so their saturation is unsure, and a real face may go on reacting.", "rev-vdW-DF2": 323.0, "r²SCAN+rVV10": 323.0, "optB88-vdW": 323.0}, {"member": "NiSi₂(111)", "note": "None up to 923 K in RPBE. Perhaps lower in rev-vdW-DF2, r²SCAN+rVV10 and optB88-vdW. With shared crowding, 473 K. Any metal from the precursor by itself grows at this compound face's rates, though it would soon cover the face, so such growth may be false. The precursor's carbon has no sink in the model's main runs, so any that stays shuts the face, and limits the growth by assumption. A lack of deposition by the precursor alone, or a window's upper end, is therefore no sign that it's stable. In the other limit, if its carbon can also become graphite with no barrier, which may be too easy, the precursor alone still stops up to 650 °C in rev-vdW-DF2. Other residues, or fragments that don't reach bare C, can still shut the face, so that is no sign of stability either. Near or below the simulated amounts of O*, DFT's layers rebuild the face or react, so their saturation is unsure, and a real face may go on reacting.", "rev-vdW-DF2": 323.0, "r²SCAN+rVV10": 323.0, "optB88-vdW": 323.0}, {"member": "δ-Ni₂Si(100)", "note": "None up to 923 K in RPBE. Perhaps lower in rev-vdW-DF2, r²SCAN+rVV10 and optB88-vdW. With shared crowding, 373 K. Any metal from the precursor by itself grows at this compound face's rates, though it would soon cover the face, so such growth may be false. The precursor's carbon has no sink in the model's main runs, so any that stays shuts the face, and limits the growth by assumption. A lack of deposition by the precursor alone, or a window's upper end, is therefore no sign that it's stable. In the other limit, if its carbon can also become graphite with no barrier, which may be too easy, the precursor alone first goes on depositing at 425 °C in rev-vdW-DF2. Only bare C atoms and chains become graphite, so any other fragments can jam the face, and delay that by over 100 K.", "rev-vdW-DF2": 323.0, "r²SCAN+rVV10": 323.0, "optB88-vdW": 323.0}]}, {"quantity": "the lowest temperature at which the precursor by itself goes on depositing if its carbon can also become graphite with no barrier, in K", "methods_and_checks": ["Our own mean-field simulations of thermal ALD on one face of the film, every 25 °C from 50 to 650 °C, with rate constants from plane-wave DFT: rev-vdW-DF2's structures and vibrations, and each functional's single points. Doses are 10 Pa of the precursor for 2 s and 100 Pa of each co-reactant for 10 s. optB88-vdW is close kin to rev-vdW-DF2, and RPBE has no dispersion, which can give a molecule a false barrier to landing. The model has only the film's own surface and buries free carbon only where a quantity says so, so it can miss the decomposition that ends a real window. It assumes that by-products never return, so that an uphill cycle can run, that a dose of Si or B limits itself, and that just one layer of a compound film can react in a cycle, and mixes freely. It also assumes that H and a co-reactant's own species don't crowd the precursor's, though in DFT's layers they do. Many windows rest on that, so a note gives rev-vdW-DF2's value with shared crowding where it differs. Each cycle has its own list of steps, whose choice can change a carbon-bearing precursor's growth hundreds of times, and decide whether there is any. A full layer can jam, since a step's products need their whole size in it, which can give a false lack of growth. Growth can be very sensitive to those sizes: making one residue 7% smaller cut one cycle's a hundredfold, and giving fragments that differ only in H their own sizes, in place of one, moved some onsets by over 200 K, in several functionals alike. Growth counts as the film's where it's near its composition, the precursor doesn't go on depositing with its residues, and no one foreign solid stays favoured, with over one atom a nm² of its foreign elements on the face, through all the doses (in unlimited growth, the precursor's) of the last cycle, or of most of the last ones where they swing. One usually is after some dose, so a real film may be impure. Growth doesn't count as self-limited where a longer dose of the precursor, or of a co-reactant with Al or Zn, was found to raise the deposit steeply, to several layers. All four functionals put every checked deposition from a halide, a carbonyl or RuO4 too far uphill, by about half of its enthalpy's mean size, so a lack of growth, or etching, may be false even where they agree. This model missed our pass mark against published processes (70% of each outcome right, and temperatures within 50 K, better than guessing their median and 75% in order). So did an earlier version, whose cases guided its changes. It ran at its own doses, on flat faces, and is fitted to no case, but wasn't built blind to any. Growth counted, self-limited or not, at any temperature that the paper tried, unless one foreign solid stayed favoured. The figures are rev-vdW-DF2's. Its new cases are too few for a pass. Of 6 processes that grew the metal, it grew it in 3, but all of those are just old cases with one more dose. In 6 that grew an oxide or a nitride, it grew no metal, but nothing else either. For 7 precursors, its temperatures of decomposition were a mean 219 K from the published ones (42% of the absolute temperature; +162 K with its sign), or 120 K (23%; +40 K) if their carbon can become graphite, against 85 K for guessing their median. Many of the published ones are only upper bounds, and one is disputed. On the old cases, which are no test of the changes, it grew the metal in 19 of the 24 that did (RPBE in 4, and rev-vdW-DF2 in 2 if every adsorbate crowds every other), and wrongly in 3 of the 11 that didn't. It was off by 78 K (16%; +58 K) in 18 lowest reported temperatures of growth, against 47 K for guessing, and by 267 K (50%; +255 K) in 8 of decomposition, or 126 K (24%; +37 K) with graphite, against 86 K. Temperatures outside 50 to 650 °C count as those ends, and without graphite 9 of the 15 precursors didn't decompose below 650 °C. Most of the processes that grew the metal burn the ligands of Ru, Rh or Ir, and none confirms the model's growth from a chloride, or of a silicide or an aluminide. The model also missed our pass mark on published processes for Co, Cu, Ni, Pt, W and four nitrides, with no silicide or aluminide among them. They were listed beforehand, but the model was then changed after runs on closely related cycles, and a few weren't calculated. In rev-vdW-DF2 it grew the metal in 13 of 15 that did (7 if every adsorbate crowds every other, and 4 in RPBE), though two of those were only a Cu precursor's own decomposition. The count stayed at 13 until more of nitrogen's steps were added, which made it 14, but that came after these results had been seen, so the gain is no test. It grew the metal in just 2 of 12 more that had been set aside as poorer tests. It grew a conducting nitride in 2 of 10 that did, and only from 450 °C. Of 28 that gave an oxide, another nitride or nothing, it wrongly grew the conductor in 11 (4 with that crowding), and nothing in 14. With O₂ or O₃ as the only co-reactant, all 12 processes of Co, Cu, Ni and W really gave oxides, but it gave the metal in 7. It was off by a mean 122 K (23% of the absolute temperature; +89 K with its sign) in 11 lowest reported temperatures of growth, most of all on the nitrides, against 79 K for guessing their median. In 11 temperatures of decomposition, many only bounds and none on Cu or Ni, it was off by 264 K (51%; +264 K), or 135 K (26%; +84 K) with graphite, against 66 K. Those figures count as 650 °C the 2 that didn't grow below that, and the 7 that didn't decompose (1 with graphite)."], "members": [{"member": "NiSi(010)", "note": "Any metal from the precursor by itself grows at this compound face's rates, though it would soon cover the face, so such growth may be false. As the precursor lands, a ligand already lets go of much of its hold on the metal, so its binding includes that, and its first barriers aren't those of the whole molecule. Whether a search finds such a form is partly chance, and can make similar precursors' binding differ by over 2 eV. The precursor's carbon has no sink in the model's main runs, so any that stays shuts the face, and limits the growth by assumption. A lack of deposition by the precursor alone, or a window's upper end, is therefore no sign that it's stable. In the other limit, if its carbon can also become graphite with no barrier, which may be too easy, the precursor alone first goes on depositing at 200 °C in rev-vdW-DF2. Only bare C atoms and chains become graphite, so any other fragments can jam the face, and delay that by over 100 K. Near or below the simulated amounts of Ni* and O*, DFT's layers rebuild the face or react, so their saturation is unsure, and a real face may go on reacting.", "rev-vdW-DF2": 473.0, "r²SCAN+rVV10": 498.0, "optB88-vdW": 473.0, "RPBE": 498.0}, {"member": "NiSi(111)", "note": "No temperature can be given in rev-vdW-DF2, r²SCAN+rVV10, optB88-vdW and RPBE. As the precursor lands, a ligand already lets go of much of its hold on the metal, so its binding includes that, and its first barriers aren't those of the whole molecule. Whether a search finds such a form is partly chance, and can make similar precursors' binding differ by over 2 eV. The precursor's carbon has no sink in the model's main runs, so any that stays shuts the face, and limits the growth by assumption. A lack of deposition by the precursor alone, or a window's upper end, is therefore no sign that it's stable. In the other limit, if its carbon can also become graphite with no barrier, which may be too easy, the precursor alone still stops up to 650 °C in rev-vdW-DF2. Other residues, or fragments that don't reach bare C, can still shut the face, so that is no sign of stability either. Near or below the simulated amounts of O*, DFT's layers rebuild the face or react, so their saturation is unsure, and a real face may go on reacting."}, {"member": "NiSi₂(111)", "note": "No temperature can be given in rev-vdW-DF2, r²SCAN+rVV10, optB88-vdW and RPBE. Any metal from the precursor by itself grows at this compound face's rates, though it would soon cover the face, so such growth may be false. The precursor's carbon has no sink in the model's main runs, so any that stays shuts the face, and limits the growth by assumption. A lack of deposition by the precursor alone, or a window's upper end, is therefore no sign that it's stable. In the other limit, if its carbon can also become graphite with no barrier, which may be too easy, the precursor alone still stops up to 650 °C in rev-vdW-DF2. Other residues, or fragments that don't reach bare C, can still shut the face, so that is no sign of stability either. Near or below the simulated amounts of O*, DFT's layers rebuild the face or react, so their saturation is unsure, and a real face may go on reacting."}, {"member": "δ-Ni₂Si(100)", "note": "With shared crowding, 323 K. Any metal from the precursor by itself grows at this compound face's rates, though it would soon cover the face, so such growth may be false. The precursor's carbon has no sink in the model's main runs, so any that stays shuts the face, and limits the growth by assumption. A lack of deposition by the precursor alone, or a window's upper end, is therefore no sign that it's stable. In the other limit, if its carbon can also become graphite with no barrier, which may be too easy, the precursor alone first goes on depositing at 425 °C in rev-vdW-DF2. Only bare C atoms and chains become graphite, so any other fragments can jam the face, and delay that by over 100 K.", "rev-vdW-DF2": 698.0, "r²SCAN+rVV10": 748.0, "optB88-vdW": 698.0, "RPBE": 923.0}], "agreement": {"margin": 25.0, "all methods but RPBE": {"on_each_member's_sign": {"agree": 2, "disagree": 0}, "on_each_pair's_order": {"agree": 1, "disagree": 0}}, "all methods": {"on_each_member's_sign": {"agree": 2, "disagree": 0}, "on_each_pair's_order": {"agree": 1, "disagree": 0}}, "r²SCAN+rVV10 against rev-vdW-DF2": {"on_each_member's_sign": {"agree": 2, "disagree": 0}, "on_each_pair's_order": {"agree": 1, "disagree": 0}, "mean_difference": 37.5, "mean_absolute_difference_as_percent_of_the_mean_size": 6.4, "mean_absolute_difference_in_changes_between_members_as_percent_of_their_mean_size": 11.1}, "optB88-vdW against rev-vdW-DF2": {"on_each_member's_sign": {"agree": 2, "disagree": 0}, "on_each_pair's_order": {"agree": 1, "disagree": 0}, "mean_difference": 0.0, "mean_absolute_difference_as_percent_of_the_mean_size": 0.0, "mean_absolute_difference_in_changes_between_members_as_percent_of_their_mean_size": 0.0}, "RPBE against rev-vdW-DF2": {"on_each_member's_sign": {"agree": 2, "disagree": 0}, "on_each_pair's_order": {"agree": 1, "disagree": 0}, "mean_difference": 125.0, "mean_absolute_difference_as_percent_of_the_mean_size": 21.3, "mean_absolute_difference_in_changes_between_members_as_percent_of_their_mean_size": 88.9}}}, {"quantity": "the width of the film's window of self-limited growth up to 400 °C, in K (25 for each temperature in it)", "methods_and_checks": ["Our own mean-field simulations of thermal ALD on one face of the film, every 25 °C from 50 to 650 °C, with rate constants from plane-wave DFT: rev-vdW-DF2's structures and vibrations, and each functional's single points. Doses are 10 Pa of the precursor for 2 s and 100 Pa of each co-reactant for 10 s. optB88-vdW is close kin to rev-vdW-DF2, and RPBE has no dispersion, which can give a molecule a false barrier to landing. The model has only the film's own surface and buries free carbon only where a quantity says so, so it can miss the decomposition that ends a real window. It assumes that by-products never return, so that an uphill cycle can run, that a dose of Si or B limits itself, and that just one layer of a compound film can react in a cycle, and mixes freely. It also assumes that H and a co-reactant's own species don't crowd the precursor's, though in DFT's layers they do. Many windows rest on that, so a note gives rev-vdW-DF2's value with shared crowding where it differs. Each cycle has its own list of steps, whose choice can change a carbon-bearing precursor's growth hundreds of times, and decide whether there is any. A full layer can jam, since a step's products need their whole size in it, which can give a false lack of growth. Growth can be very sensitive to those sizes: making one residue 7% smaller cut one cycle's a hundredfold, and giving fragments that differ only in H their own sizes, in place of one, moved some onsets by over 200 K, in several functionals alike. Growth counts as the film's where it's near its composition, the precursor doesn't go on depositing with its residues, and no one foreign solid stays favoured, with over one atom a nm² of its foreign elements on the face, through all the doses (in unlimited growth, the precursor's) of the last cycle, or of most of the last ones where they swing. One usually is after some dose, so a real film may be impure. Growth doesn't count as self-limited where a longer dose of the precursor, or of a co-reactant with Al or Zn, was found to raise the deposit steeply, to several layers. All four functionals put every checked deposition from a halide, a carbonyl or RuO4 too far uphill, by about half of its enthalpy's mean size, so a lack of growth, or etching, may be false even where they agree. This model missed our pass mark against published processes (70% of each outcome right, and temperatures within 50 K, better than guessing their median and 75% in order). So did an earlier version, whose cases guided its changes. It ran at its own doses, on flat faces, and is fitted to no case, but wasn't built blind to any. Growth counted, self-limited or not, at any temperature that the paper tried, unless one foreign solid stayed favoured. The figures are rev-vdW-DF2's. Its new cases are too few for a pass. Of 6 processes that grew the metal, it grew it in 3, but all of those are just old cases with one more dose. In 6 that grew an oxide or a nitride, it grew no metal, but nothing else either. For 7 precursors, its temperatures of decomposition were a mean 219 K from the published ones (42% of the absolute temperature; +162 K with its sign), or 120 K (23%; +40 K) if their carbon can become graphite, against 85 K for guessing their median. Many of the published ones are only upper bounds, and one is disputed. On the old cases, which are no test of the changes, it grew the metal in 19 of the 24 that did (RPBE in 4, and rev-vdW-DF2 in 2 if every adsorbate crowds every other), and wrongly in 3 of the 11 that didn't. It was off by 78 K (16%; +58 K) in 18 lowest reported temperatures of growth, against 47 K for guessing, and by 267 K (50%; +255 K) in 8 of decomposition, or 126 K (24%; +37 K) with graphite, against 86 K. Temperatures outside 50 to 650 °C count as those ends, and without graphite 9 of the 15 precursors didn't decompose below 650 °C. Most of the processes that grew the metal burn the ligands of Ru, Rh or Ir, and none confirms the model's growth from a chloride, or of a silicide or an aluminide. The model also missed our pass mark on published processes for Co, Cu, Ni, Pt, W and four nitrides, with no silicide or aluminide among them. They were listed beforehand, but the model was then changed after runs on closely related cycles, and a few weren't calculated. In rev-vdW-DF2 it grew the metal in 13 of 15 that did (7 if every adsorbate crowds every other, and 4 in RPBE), though two of those were only a Cu precursor's own decomposition. The count stayed at 13 until more of nitrogen's steps were added, which made it 14, but that came after these results had been seen, so the gain is no test. It grew the metal in just 2 of 12 more that had been set aside as poorer tests. It grew a conducting nitride in 2 of 10 that did, and only from 450 °C. Of 28 that gave an oxide, another nitride or nothing, it wrongly grew the conductor in 11 (4 with that crowding), and nothing in 14. With O₂ or O₃ as the only co-reactant, all 12 processes of Co, Cu, Ni and W really gave oxides, but it gave the metal in 7. It was off by a mean 122 K (23% of the absolute temperature; +89 K with its sign) in 11 lowest reported temperatures of growth, most of all on the nitrides, against 79 K for guessing their median. In 11 temperatures of decomposition, many only bounds and none on Cu or Ni, it was off by 264 K (51%; +264 K), or 135 K (26%; +84 K) with graphite, against 66 K. Those figures count as 650 °C the 2 that didn't grow below that, and the 7 that didn't decompose (1 with graphite)."], "members": [{"member": "NiSi(010)", "note": "With shared crowding, 100 K. Any metal from the precursor by itself grows at this compound face's rates, though it would soon cover the face, so such growth may be false. As the precursor lands, a ligand already lets go of much of its hold on the metal, so its binding includes that, and its first barriers aren't those of the whole molecule. Whether a search finds such a form is partly chance, and can make similar precursors' binding differ by over 2 eV. The precursor's carbon has no sink in the model's main runs, so any that stays shuts the face, and limits the growth by assumption. A lack of deposition by the precursor alone, or a window's upper end, is therefore no sign that it's stable. In the other limit, if its carbon can also become graphite with no barrier, which may be too easy, the precursor alone first goes on depositing at 200 °C in rev-vdW-DF2. Only bare C atoms and chains become graphite, so any other fragments can jam the face, and delay that by over 100 K. In rev-vdW-DF2 at 200 to 350 °C a dose converts or removes nearly all of the main solid in the one layer within reach, so with a deeper reach it might go on. Near or below the simulated amounts of Ni* and O*, DFT's layers rebuild the face or react, so their saturation is unsure, and a real face may go on reacting.", "rev-vdW-DF2": 0.0, "r²SCAN+rVV10": 0.0, "optB88-vdW": 0.0, "RPBE": 0.0}, {"member": "NiSi(111)", "note": "As the precursor lands, a ligand already lets go of much of its hold on the metal, so its binding includes that, and its first barriers aren't those of the whole molecule. Whether a search finds such a form is partly chance, and can make similar precursors' binding differ by over 2 eV. The precursor's carbon has no sink in the model's main runs, so any that stays shuts the face, and limits the growth by assumption. A lack of deposition by the precursor alone, or a window's upper end, is therefore no sign that it's stable. In the other limit, if its carbon can also become graphite with no barrier, which may be too easy, the precursor alone still stops up to 650 °C in rev-vdW-DF2. Other residues, or fragments that don't reach bare C, can still shut the face, so that is no sign of stability either. At 350 to 375 °C in optB88-vdW the cycles don't settle, but swing, and their mean is given. Such swings need the model's uniform layer, and may not be real. In rev-vdW-DF2 at 175 and 225 °C a dose converts or removes nearly all of the main solid in the one layer within reach, so with a deeper reach it might go on. Near or below the simulated amounts of O*, DFT's layers rebuild the face or react, so their saturation is unsure, and a real face may go on reacting.", "rev-vdW-DF2": 0.0, "r²SCAN+rVV10": 0.0, "optB88-vdW": 0.0, "RPBE": 0.0}, {"member": "NiSi₂(111)", "note": "Any metal from the precursor by itself grows at this compound face's rates, though it would soon cover the face, so such growth may be false. The precursor's carbon has no sink in the model's main runs, so any that stays shuts the face, and limits the growth by assumption. A lack of deposition by the precursor alone, or a window's upper end, is therefore no sign that it's stable. In the other limit, if its carbon can also become graphite with no barrier, which may be too easy, the precursor alone still stops up to 650 °C in rev-vdW-DF2. Other residues, or fragments that don't reach bare C, can still shut the face, so that is no sign of stability either. Near or below the simulated amounts of O*, DFT's layers rebuild the face or react, so their saturation is unsure, and a real face may go on reacting.", "rev-vdW-DF2": 0.0, "r²SCAN+rVV10": 0.0, "optB88-vdW": 0.0, "RPBE": 0.0}, {"member": "δ-Ni₂Si(100)", "note": "Any metal from the precursor by itself grows at this compound face's rates, though it would soon cover the face, so such growth may be false. The precursor's carbon has no sink in the model's main runs, so any that stays shuts the face, and limits the growth by assumption. A lack of deposition by the precursor alone, or a window's upper end, is therefore no sign that it's stable. In the other limit, if its carbon can also become graphite with no barrier, which may be too easy, the precursor alone first goes on depositing at 425 °C in rev-vdW-DF2. Only bare C atoms and chains become graphite, so any other fragments can jam the face, and delay that by over 100 K. Near or below the simulated amounts of Si*, DFT's layers rebuild the face or react, so their saturation is unsure, and a real face may go on reacting.", "rev-vdW-DF2": 0.0, "r²SCAN+rVV10": 0.0, "optB88-vdW": 0.0, "RPBE": 0.0}], "agreement": {"margin": 25.0, "all methods but RPBE": {"on_each_member's_sign": {"agree": 0, "disagree": 0, "too_close_to_tell": 4}, "on_each_pair's_order": {"agree": 0, "disagree": 0, "too_close_to_tell": 6}}, "all methods": {"on_each_member's_sign": {"agree": 0, "disagree": 0, "too_close_to_tell": 4}, "on_each_pair's_order": {"agree": 0, "disagree": 0, "too_close_to_tell": 6}}, "r²SCAN+rVV10 against rev-vdW-DF2": {"on_each_member's_sign": {"agree": 0, "disagree": 0, "too_close_to_tell": 4}, "on_each_pair's_order": {"agree": 0, "disagree": 0, "too_close_to_tell": 6}, "mean_difference": 0.0, "mean_absolute_difference_as_percent_of_the_mean_size": null, "mean_absolute_difference_in_changes_between_members_as_percent_of_their_mean_size": null}, "optB88-vdW against rev-vdW-DF2": {"on_each_member's_sign": {"agree": 0, "disagree": 0, "too_close_to_tell": 4}, "on_each_pair's_order": {"agree": 0, "disagree": 0, "too_close_to_tell": 6}, "mean_difference": 0.0, "mean_absolute_difference_as_percent_of_the_mean_size": null, "mean_absolute_difference_in_changes_between_members_as_percent_of_their_mean_size": null}, "RPBE against rev-vdW-DF2": {"on_each_member's_sign": {"agree": 0, "disagree": 0, "too_close_to_tell": 4}, "on_each_pair's_order": {"agree": 0, "disagree": 0, "too_close_to_tell": 6}, "mean_difference": 0.0, "mean_absolute_difference_as_percent_of_the_mean_size": null, "mean_absolute_difference_in_changes_between_members_as_percent_of_their_mean_size": null}}}]}